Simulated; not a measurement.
{"title": "Ordered monolayers of R–NH₂ (R = phenyl) on bare AlN(10-10)", "method": "Plane-wave PAW DFT in VASP 6.6.1, at 0 K with no vibrations. rev-vdW-DF2 relaxed the structures, and r²SCAN+rVV10, optB88-vdW and BEEF-vdW are single points on those. The three vdW-DFs use VASP's recommended PAW datasets at 500 eV, and r²SCAN+rVV10 harder ones at 600 eV. The single points have real-space projectors, a dipole correction and on a metal a finer mesh of k-points than the relaxations. Smearing is Gaussian, of 0.15 eV on a metal and otherwise 0.03, and energies are extrapolated to none. At each density, rigid molecules with extended chains were packed from random starts, the learned potential PET-MAD-S with D3 relaxed and varied the best of those, and DFT relaxed the lowest few. The free molecule is the lowest of up to four conformers, with its chain extended. A second search on the potential began from the lowest arrangements of the heads and their protons that it had found with ethyl tails.", "known_errors": "This kind of calculation missed our marks against measured monolayers, each of which was compared at its measured density, or else at the one with the lowest energy per molecule. For 33 layers the change of work function was off by 0.5 to 0.6 eV (69 to 87%, by the functional), mostly too negative, which is about as poor as guessing one value. Only 8 of those were measured from a clean face, and there rev-vdW-DF2 was off by 0.4 eV (56%). The tilts of 22 were off by 23° (109%), mostly too large. The thicknesses of 13 were off by 18%, and the densities of 18 by 19%, both mostly too small. The energies are unchecked. A second, harder search of 55 random layers found a packing over 0.1 eV lower for 3 of them, by up to 0.3 eV (16%). It moved their changes of work function, which depend strongly on the packing, by about 0.14 eV (12%) on average, and by up to 1.6 eV. Finer k-points moved 16 layers' energies by at most 0.02 eV (0.3% on average). The layer is a perfect crystal with at most three molecules in its cell, on a flat face. So small a cell can space the heads unevenly, which overstates a layer's crowding. A real layer has disordered chains, domains and pinholes, and may rebuild the face, as thiolates do on Cu, Ag and Au by binding adatoms. The search started from the stated form of the head, with acidic protons free to move, so another form may be lower. No barrier to forming the layer, or to its falling apart, was calculated. The energies leave out the entropy that a gas loses on binding, and any solvent, so they don't by themselves say which density forms. ", "face": {"name": "bare AlN(10-10)", "made": "The slab was cut from the bulk crystal, with 4 bilayers and a bare, relaxed back. The lowest 2 are held. It keeps the lattice constants of r²SCAN+rVV10, and was relaxed again in each layer's own cell."}, "molecule": {"formula": "C₆H₇N", "smiles": "Nc1ccccc1", "R": "phenyl"}, "equation": "R–NH₂ → RNH₂*", "notation": "* marks what is on the face, and a negative energy is downhill from the clean face and the gas. A tilt is from the face's normal, and the thickness runs from the clean face's highest atom to each molecule's highest, both other than H, and is averaged over the cell's molecules. The change of work function is that of the vacuum level over the face, against that under the slab. It leaves out band bending.", "layers": [{"molecules_per_nm²": 4.32, "area_per_molecule_Å²": 23.2, "molecules_in_the_cell": 2, "k_points": "2×3", "energy_of_the_equation_per_molecule_eV": {"rev-vdW-DF2": -2.86, "r²SCAN+rVV10": -3.09, "optB88-vdW": -3.05, "BEEF-vdW": -2.45}, "energy_per_area_in_rev-vdW-DF2_eV_per_nm²": -12.4, "change_of_work_function_eV": {"rev-vdW-DF2": -0.47, "r²SCAN+rVV10": -0.42, "optB88-vdW": -0.46, "BEEF-vdW": -0.32}, "tilt_of_each_tail_degrees": [54, 24], "thickness_Å": 5.1, "each_molecule's_bonds_to_the_face_Å": ["N–Al 1.89, C–Al 2.23", "N–Al 1.87"], "packings_relaxed_with_the_potential": 240, "DFT's_other_packings_above_it_eV_per_molecule": [0.01, 0.07, 0.07], "doubts": ["Some of these results are doubtful; see the notes after them."], "notes_on_the_results": {"doubts": ["Protons moved as it relaxed. In each cell the molecules have given 2 to the face, where by the equation they give none. The values are of the relaxed structure."]}}, {"molecules_per_nm²": 3.24, "area_per_molecule_Å²": 30.9, "molecules_in_the_cell": 1, "k_points": "3×4", "energy_of_the_equation_per_molecule_eV": {"rev-vdW-DF2": -3.14, "r²SCAN+rVV10": -3.4, "optB88-vdW": -3.33, "BEEF-vdW": -2.73}, "energy_per_area_in_rev-vdW-DF2_eV_per_nm²": -10.2, "change_of_work_function_eV": {"rev-vdW-DF2": -0.81, "r²SCAN+rVV10": -0.78, "optB88-vdW": -0.8, "BEEF-vdW": -0.7}, "tilt_of_each_tail_degrees": [59], "thickness_Å": 4.2, "each_molecule's_bonds_to_the_face_Å": ["N–Al 1.88"], "packings_relaxed_with_the_potential": 215, "DFT's_other_packings_above_it_eV_per_molecule": [0.11], "doubts": ["Some of these results are doubtful; see the notes after them."], "notes_on_the_results": {"doubts": ["Protons moved as it relaxed. In each cell the molecules have given 1 to the face, where by the equation they give none. The values are of the relaxed structure."]}}, {"molecules_per_nm²": 2.59, "area_per_molecule_Å²": 38.6, "molecules_in_the_cell": 2, "k_points": "2×2", "energy_of_the_equation_per_molecule_eV": {"rev-vdW-DF2": -3.11, "r²SCAN+rVV10": -3.37, "optB88-vdW": -3.28, "BEEF-vdW": -2.68}, "energy_per_area_in_rev-vdW-DF2_eV_per_nm²": -8.1, "change_of_work_function_eV": {"rev-vdW-DF2": -0.84, "r²SCAN+rVV10": -0.82, "optB88-vdW": -0.84, "BEEF-vdW": -0.75}, "tilt_of_each_tail_degrees": [68, 64], "thickness_Å": 3.7, "each_molecule's_bonds_to_the_face_Å": ["N–Al 1.95, C–Al 2.25", "N–Al 1.89, C–Al 2.38"], "packings_relaxed_with_the_potential": 236, "DFT's_other_packings_above_it_eV_per_molecule": [0.19, 0.23], "doubts": ["Some of these results are doubtful; see the notes after them."], "notes_on_the_results": {"doubts": ["Protons moved as it relaxed. In each cell the molecules have given 2 to the face, where by the equation they give none. The values are of the relaxed structure."]}}], "between_the_densities": {"molecules_per_nm²_with_the_lowest_energy_per_molecule": {"rev-vdW-DF2": 3.24, "r²SCAN+rVV10": 3.24, "optB88-vdW": 3.24, "BEEF-vdW": 3.24}, "one_density_is_within_0.05_eV_of_the_lowest_in_every_method": true, "energy_of_each_added_molecule_eV": {"from 2.59 to 3.24 per nm²": {"rev-vdW-DF2": -3.3, "r²SCAN+rVV10": -3.6, "optB88-vdW": -3.5, "BEEF-vdW": -2.9}, "from 3.24 to 4.32 per nm²": {"rev-vdW-DF2": -2.0, "r²SCAN+rVV10": -2.1, "optB88-vdW": -2.2, "BEEF-vdW": -1.6}}, "note": "An added molecule's energy is a small difference between two layers, which magnifies their errors several times."}, "structure_of_one_layer": {"molecules_per_nm²": 4.32, "cell_Å": [[-7.818, 1.462, 0.0], [-0.395, -5.849, 0.0], [0.0, 0.0, 36.0]], "atoms_Å": ["Al -1.43 -0.61 1.20 held", "N -2.65 -4.92 1.00 held", "Al -1.56 -3.67 1.76 held", "N -2.45 -2.00 1.84 held", "Al -0.40 -5.83 3.68 held", "N -1.29 -4.17 3.64 held", "Al -0.20 -2.92 4.51 held", "N -1.09 -1.24 4.53 held", "Al -6.85 -3.65 6.35", "N -7.75 -1.97 6.34", "Al -1.57 -3.66 7.27", "N -2.46 -1.98 7.26", "Al -7.78 1.48 9.06", "N -1.32 -4.18 9.12", "Al -0.14 -2.98 9.96", "N -3.84 -2.69 9.88", "Al -6.91 -3.54 1.20 held", "N -7.73 -1.99 1.00 held", "Al -6.64 -0.75 1.76 held", "N -7.53 0.93 1.84 held", "Al -5.49 -2.90 3.68 held", "N -6.37 -1.24 3.64 held", "Al -5.28 0.00 4.51 held", "N -6.57 -4.17 4.53 held", "Al -4.11 -2.18 6.34", "N -5.01 -0.50 6.33", "Al -6.66 -0.71 7.23", "N -7.57 0.96 7.24", "Al -5.52 -2.93 9.01", "N -6.38 -1.24 9.02", "Al -5.33 0.08 9.89", "N -1.06 -1.30 9.93", "Al -4.17 -2.07 1.20 held", "N -4.99 -0.53 1.00 held", "Al -3.90 0.72 1.76 held", "N -5.19 -3.46 1.84 held", "Al -2.75 -1.44 3.68 held", "N -3.64 0.22 3.64 held", "Al -2.94 -4.38 4.51 held", "N -3.83 -2.71 4.53 held", "Al -1.38 -0.72 6.34", "N -2.66 -4.89 6.34", "Al -4.31 -5.10 7.24", "N -5.19 -3.42 7.21", "Al -2.74 -1.43 9.03", "N -3.63 0.23 9.05", "Al -2.99 -4.36 10.01", "N -6.56 -4.15 9.84", "N -5.64 -6.32 11.69", "C -6.77 -6.61 12.39", "C -7.15 -5.84 13.52", "C -8.21 -6.22 14.32", "C -8.94 -7.40 14.06", "C -8.61 -8.15 12.94", "C -7.60 -7.73 12.02", "H -5.14 -5.57 12.19", "H -4.50 -8.15 10.80", "H -6.56 -4.95 13.76", "H -8.46 -5.61 15.19", "H -9.72 -7.73 14.74", "H -9.12 -9.09 12.75", "H -7.14 -8.57 11.45", "N -3.00 -4.94 11.79", "C -3.45 -4.55 13.04", "C -3.41 -5.48 14.12", "C -3.88 -5.15 15.38", "C -4.43 -3.89 15.64", "C -4.49 -2.97 14.59", "C -4.00 -3.28 13.32", "H -2.79 -5.94 11.85", "H -1.52 -6.83 10.91", "H -2.99 -6.48 13.93", "H -3.82 -5.90 16.18", "H -4.81 -3.64 16.63", "H -4.92 -1.98 14.75", "H -4.06 -2.51 12.55"]}, "run_times": ["rev-vdW-DF2 relaxation of a molecule in VASP, with the learned potential PET-MAD-S choosing the steps (14 atoms): 173 s on 32 vCPUs (AMD EPYC).", "single points of a molecule in VASP, in rev-vdW-DF2, optB88-vdW, BEEF-vdW (14 atoms): 214 s on 32 vCPUs (AMD EPYC).", "single points of a molecule in VASP, in r²SCAN+rVV10 (14 atoms): 139 s on 32 vCPUs (AMD EPYC).", "search over packings with the learned potential PET-MAD-S and D3, 12 runs (68 to 108 atoms): 292 to 851 s each on 32 vCPUs (AMD EPYC, Intel Xeon).", "rev-vdW-DF2 relaxation in VASP, with the learned potential PET-MAD-S choosing the steps, 10 runs (76 to 108 atoms): 229 to 1,025 s each on 32 vCPUs (AMD EPYC, Intel Xeon).", "rev-vdW-DF2 relaxation in VASP, with the learned potential PET-MAD-S choosing the steps, 8 runs (32 to 48 atoms): 241 to 737 s each on 16 vCPUs (AMD EPYC, Intel Xeon).", "single points in VASP, in rev-vdW-DF2, optB88-vdW, BEEF-vdW, 3 runs (76 to 108 atoms): 198 to 679 s each on 32 vCPUs (AMD EPYC).", "single points in VASP, in r²SCAN+rVV10, 6 runs (32 to 108 atoms): 282 to 1,259 s each on 32 vCPUs (AMD EPYC, Intel Xeon).", "single points in VASP, in rev-vdW-DF2, with spin, 2 runs (76 to 108 atoms): 224 to 558 s each on 32 vCPUs (AMD EPYC).", "single points in VASP, in rev-vdW-DF2, optB88-vdW, BEEF-vdW, 3 runs (32 to 48 atoms): 432 to 519 s each on 16 vCPUs (AMD EPYC).", "search over packings with the learned potential PET-MAD-S and D3, 6 runs (42 to 46 atoms): 152 to 314 s each on 16 vCPUs (AMD EPYC, Intel Xeon).", "single points in VASP, in rev-vdW-DF2, with spin (46 atoms): 387 s on 16 vCPUs (AMD EPYC)."]}